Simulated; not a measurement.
{"material": "F-43m VFeSb(110) on F-43m BAs(110)", "family": "junctions of semiconductors and insulators", "design": {"substrate": "BAs", "film": "VFeSb", "fit": 1}, "method": "One abrupt interface between two stoichiometric slabs in vacuum, at 0 K, with the film strained to the substrate. Indices are on the axes of each space group's standard setting. Each crystal was relaxed beforehand in r²SCAN+rVV10 in VASP. The learned potential PET-MAD ranked its faces and endings, and with D3 chose the arrangement, and but for magnetic metals and some other magnets set the film's thinning and inner displacements and each slab's far face, which DFT holds as they are. r²SCAN+rVV10 in our DFT code (PAW, 480 eV, dipole correction) relaxed up to 6 Å on each side of the interface, and the same atoms of each slab alone, for up to three pairs of endings. The values are those of the pair with the highest work of separation less the cost of its two cuts, which is the potential's less what the bare slabs gain in DFT. Band edges are those of the unstrained bulk crystals in HSE06, plus any spin–orbit shift from r²SCAN in VASP, lined up by the atoms' potentials in each slab's middle, and followed to the interface along any field there.", "check_against_measurements": {"summary": "The valence offsets were compared with published measurements on 103 pairs, whatever face was measured, and the conduction offsets on 40, many of them derived from measured gaps. They were 0.91 and 0.93 eV off (root mean square). Half of the valence offsets were within 0.38 eV, but 19 missed by over 1 eV, and the worst by 3.9 eV. Sorted afterwards, those with a face that is said to be made neutral by a partly filled plane, or with a warning of a field, did no better than predicting no change, and those with a gap of over 6 eV were about 1.2 eV off. The work and the dipole are unchecked. About a fifth of the library was added after this comparison: most of its magnets, ordered alloys and semimetals, every crystal of over 24 atoms, and those with Pr, Nd or a noble gas.", "properties": {"valence offset": {"bar": "missed, with a mean error in a change of 0.92 eV, against a bar of 0.35 and 1.76 for predicting no change", "least_change_taken_as_resolved": "0.95 eV"}, "conduction offset": {"bar": "missed, with a mean error in a change of 0.70 eV, against a bar of 0.35 and 1.42 for predicting no change", "least_change_taken_as_resolved": "0.95 eV"}}}, "known_limit": "Our DFT code often warns that a k-mesh, which is shifted off Γ, lacks the crystal's symmetry. For 107 bulk crystals with that warning, the HSE06 gaps were within 0.1 eV of VASP's. Its effect on the slabs is untested.", "warnings": ["Nothing tests how far the two crystals would react in time, or whether this interface could be grown. Other faces, endings or oxygen contents can give very different values."], "caution": "Some of these results are doubtful; see the notes after them.", "substrate": {"formula": "BAs", "space_group": "F-43m", "lattice_lengths_A": [4.78, 4.78, 4.78], "face": "(110)", "cells_in_the_ending": 1, "outer_planes_before_relaxing": "BAs, BAs at 1.7 Å", "on_the_relaxed_bare_face": "each element's outermost atom lies at a depth of 0.0 Å for As and 0.5 Å for B", "hse06_gap_eV": 1.75, "r2scan_rvv10_gap_without_spin_orbit_coupling_eV": 1.34, "spin_orbit_coupling_included": true, "bare_ionisation_energy_eV": 5.45, "bare_electron_affinity_eV": 3.69}, "film": {"formula": "VFeSb", "space_group": "F-43m", "lattice_lengths_A": [5.738, 5.738, 5.738], "face": "(110)", "cells_in_the_ending": 1, "outer_planes_before_relaxing": "VFeSb, VFeSb at 2.0 Å", "on_the_relaxed_bare_face": "each element's outermost atom lies at a depth of 0.0 Å for Sb, 0.4 Å for Fe and 0.4 Å for V", "note": "The lattice lengths are the unstrained crystal's, and the bare levels the strained film's.", "hse06_gap_eV": 1.44, "r2scan_rvv10_gap_without_spin_orbit_coupling_eV": 0.6, "spin_orbit_coupling_included": true, "bare_ionisation_energy_eV": 4.91, "bare_electron_affinity_eV": 3.46}, "fit": "2 cells of VFeSb(110) on 3 of BAs(110), with [001] along [1-1-2], in 48.5 Å² and 150 atoms; the film is strained by +2.0% and +2.0% in the plane and −2.1% along its normal", "values": {"valence_offset_eV": -0.54, "conduction_offset_eV": -0.85, "work_of_separation_J_per_m2": 2.16, "shortest_distance_across_A": 2.1, "interface_dipole_eV": -1.08, "alignment": "staggered (type II), with the lower conduction edge in VFeSb and the higher valence edge in BAs"}, "standard_errors": {}, "definitions": {"valence_offset_eV": "The film's valence edge less the substrate's.", "conduction_offset_eV": "The film's conduction edge less the substrate's.", "work_of_separation_J_per_m2": "The energy to part the interface into two relaxed slabs, with the film still strained.", "shortest_distance_across_A": "The shortest distance between an atom of the substrate and one of the film.", "interface_dipole_eV": "How far joining raises the film's levels against the substrate's, from where a common vacuum level puts them."}, "search": ["the learned potential PET-MAD, with D3's dispersion, relaxed 32 placings, and has a work of separation of 2.40 J/m² for this one", "BAs ends, before relaxing and in one cell of its face, in BAs, BAs at 1.7 Å", "VFeSb ends, before relaxing and in one cell of its face, in VFeSb, VFeSb at 2.0 Å"], "other_endings": [], "bonding": "shortest distance across 2.10 Å (Fe–B, the film's atom first); contacts within 1.17 times their covalent radii and 0.7 Å of both atoms' shortest: Fe–B 4.1 per nm² at 2.10–2.16 Å, V–B 4.1 per nm² at 2.29–2.36 Å, Sb–B 2.1 per nm² at 2.35 Å, Fe–As 4.1 per nm² at 2.37–2.54 Å, V–As 6.2 per nm² at 2.41–2.89 Å, Sb–As 2.1 per nm² at 2.60 Å", "structure": {"cell_A": [[3.38, 4.78, 0.0], [-6.761, 4.78, 0.0], [0.0, 0.0, 57.6]], "symbols": "B As B As B As B As B As B As B As B As B As B As B As B As B As B As B As B As B As B As B As B As B As B As B As B As B As B As B As B As B As B As B As B As B As B As B As B As B As B As B As B As B As B As V Fe Sb V Fe Sb V Fe Sb V Fe Sb V Fe Sb V Fe Sb V Fe Sb V Fe Sb V Fe Sb V Fe Sb V Fe Sb V Fe Sb V Fe Sb V Fe Sb V Fe Sb V Fe Sb V Fe Sb V Fe Sb V Fe Sb V Fe Sb V Fe Sb V Fe Sb", "substrate_atoms": 84, "positions_from_the_learned_potential_A": [[-1.69, 6.9, 7.29], [-3.38, 5.9, 6.76], [-3.38, 9.56, 8.59], [-5.07, 3.61, 8.6], [-1.69, 7.16, 10.3], [-3.38, 5.97, 10.29], [-3.38, 4.78, 11.98], [-1.69, 8.37, 11.98], [-1.69, 7.17, 13.67], [-3.38, 5.98, 13.67], [-3.38, 4.78, 15.36], [-5.07, 3.59, 15.36], [-1.69, 7.17, 17.05], [-3.38, 5.98, 17.05], [-3.38, 9.56, 18.74], [-5.07, 3.59, 18.74], [-1.69, 7.17, 20.43], [-3.38, 5.98, 20.43], [-3.38, 4.78, 22.12], [-5.07, 3.59, 22.12], [-1.69, 7.17, 23.81], [-3.38, 5.98, 23.81], [-3.39, 4.78, 25.51], [-1.7, 8.37, 25.49], [-1.72, 7.16, 27.16], [-3.41, 5.99, 27.21], [-3.41, 4.88, 28.97], [-1.61, 8.16, 28.96], [-5.07, 6.9, 7.29], [-0.0, 1.12, 6.76], [-0.0, 4.78, 8.59], [1.69, 3.61, 8.6], [-5.07, 7.16, 10.3], [0.0, 1.19, 10.29], [0.0, 0.0, 11.98], [1.69, 3.59, 11.98], [1.69, 2.39, 13.67], [0.0, 1.2, 13.67], [0.0, 0.0, 15.36], [1.69, 3.59, 15.36], [-5.07, 7.17, 17.05], [0.0, 1.2, 17.05], [-0.0, 4.78, 18.74], [1.69, 3.59, 18.74], [1.69, 2.39, 20.43], [0.0, 1.2, 20.43], [0.0, 0.0, 22.12], [1.69, 3.59, 22.12], [-5.07, 7.17, 23.81], [-0.0, 1.2, 23.81], [-3.37, 9.55, 25.5], [1.69, 3.59, 25.47], [1.68, 2.4, 27.15], [0.04, 1.16, 27.23], [-6.64, 4.72, 28.93], [1.61, 3.75, 28.72], [-1.69, 2.12, 7.29], [-0.0, 5.9, 6.76], [-3.38, 4.78, 8.59], [-1.69, 3.61, 8.6], [-1.69, 2.38, 10.3], [0.0, 5.97, 10.29], [0.0, 4.78, 11.98], [-1.69, 3.59, 11.98], [-1.69, 2.39, 13.67], [0.0, 5.98, 13.67], [0.0, 4.78, 15.36], [-1.69, 3.59, 15.36], [-1.69, 2.39, 17.05], [0.0, 5.98, 17.05], [-3.38, 4.78, 18.74], [-1.69, 3.59, 18.74], [-1.69, 2.39, 20.43], [0.0, 5.98, 20.43], [0.0, 4.78, 22.12], [-1.69, 3.59, 22.12], [-1.69, 2.39, 23.81], [-0.0, 5.98, 23.81], [0.01, 4.77, 25.48], [-1.68, 3.59, 25.48], [-1.66, 2.33, 27.13], [-0.01, 6.02, 27.15], [-0.07, 4.98, 28.87], [-1.66, 3.68, 28.63], [-0.93, 5.72, 50.43], [-3.45, 5.73, 50.42], [-2.63, 3.31, 50.84], [-4.23, 4.64, 48.76], [-0.07, 6.93, 48.69], [-2.54, 7.03, 48.56], [-0.87, 5.81, 46.61], [-3.42, 5.78, 46.59], [-2.55, 3.42, 46.7], [-4.22, 4.65, 44.67], [-0.02, 7.0, 44.67], [-2.53, 7.04, 44.67], [-0.84, 5.84, 42.69], [-3.4, 5.8, 42.69], [-2.53, 3.46, 42.69], [-4.22, 4.65, 40.7], [-0.02, 7.0, 40.7], [-2.53, 7.04, 40.7], [-0.84, 5.84, 38.71], [-3.4, 5.8, 38.71], [-2.53, 3.46, 38.71], [-4.22, 4.65, 36.73], [-0.02, 7.0, 36.72], [-2.53, 7.04, 36.72], [-0.79, 5.83, 34.73], [-3.42, 5.81, 34.76], [-2.52, 3.48, 34.75], [-4.26, 4.76, 32.78], [-0.02, 6.96, 32.8], [-2.5, 7.11, 32.89], [-1.02, 6.15, 30.71], [-3.33, 5.91, 30.84], [-2.37, 3.59, 31.15], [-4.31, 8.11, 50.43], [-0.07, 3.34, 50.42], [-6.01, 5.7, 50.84], [-0.85, 2.25, 48.76], [-3.45, 9.32, 48.69], [0.84, 4.63, 48.56], [-4.25, 8.2, 46.61], [-0.04, 3.39, 46.59], [-5.93, 5.81, 46.7], [-0.84, 2.26, 44.67], [-3.4, 9.39, 44.67], [0.85, 4.65, 44.67], [-4.22, 8.23, 42.69], [-0.02, 3.41, 42.69], [-5.91, 5.85, 42.69], [-0.84, 2.26, 40.7], [-3.4, 9.39, 40.7], [0.85, 4.65, 40.7], [-4.22, 8.23, 38.71], [-0.02, 3.41, 38.71], [-5.91, 5.85, 38.71], [-0.84, 2.26, 36.73], [-3.4, 9.39, 36.72], [0.85, 4.65, 36.72], [-4.23, 8.29, 34.75], [0.0, 3.44, 34.68], [-5.89, 5.88, 34.79], [-0.8, 2.2, 32.86], [-3.35, 9.48, 32.76], [0.88, 4.62, 32.59], [-3.87, 8.15, 30.74], [0.04, 3.69, 30.46], [0.82, 1.27, 30.74]], "relaxed_positions_A": [[-1.69, 6.9, 7.29], [-3.38, 5.9, 6.76], [-3.38, 9.56, 8.59], [-5.07, 3.61, 8.6], [-1.69, 7.16, 10.3], [-3.38, 5.97, 10.29], [-3.38, 4.78, 11.98], [-1.69, 8.37, 11.98], [-1.69, 7.17, 13.67], [-3.38, 5.98, 13.67], [-3.38, 4.78, 15.36], [-5.07, 3.59, 15.36], [-1.69, 7.17, 17.05], [-3.38, 5.98, 17.05], [-3.38, 9.56, 18.74], [-5.07, 3.59, 18.74], [-1.69, 7.17, 20.43], [-3.38, 5.98, 20.43], [-3.38, 4.78, 22.12], [-5.07, 3.59, 22.12], [-1.69, 7.17, 23.81], [-3.38, 5.98, 23.81], [-3.39, 4.79, 25.52], [-1.7, 8.36, 25.5], [-1.71, 7.17, 27.17], [-3.41, 6.0, 27.23], [-3.41, 4.88, 28.98], [-1.6, 8.16, 28.98], [-5.07, 6.9, 7.29], [-0.0, 1.12, 6.76], [-0.0, 4.78, 8.59], [1.69, 3.61, 8.6], [-5.07, 7.16, 10.3], [0.0, 1.19, 10.29], [0.0, 0.0, 11.98], [1.69, 3.59, 11.98], [1.69, 2.39, 13.67], [0.0, 1.2, 13.67], [0.0, 0.0, 15.36], [1.69, 3.59, 15.36], [-5.07, 7.17, 17.05], [0.0, 1.2, 17.05], [0.0, 4.78, 18.74], [1.69, 3.59, 18.74], [1.69, 2.39, 20.43], [0.0, 1.2, 20.43], [0.0, 0.0, 22.12], [1.69, 3.59, 22.12], [-5.07, 7.17, 23.81], [0.0, 1.2, 23.81], [-3.37, 9.55, 25.5], [1.68, 3.59, 25.48], [1.68, 2.42, 27.18], [0.03, 1.16, 27.21], [-6.65, 4.73, 28.93], [1.61, 3.76, 28.76], [-1.69, 2.12, 7.29], [-0.0, 5.9, 6.76], [-3.38, 4.78, 8.59], [-1.69, 3.61, 8.6], [-1.69, 2.38, 10.3], [0.0, 5.97, 10.29], [0.0, 4.78, 11.98], [-1.69, 3.59, 11.98], [-1.69, 2.39, 13.67], [0.0, 5.98, 13.67], [0.0, 4.78, 15.36], [-1.69, 3.59, 15.36], [-1.69, 2.39, 17.05], [0.0, 5.98, 17.05], [-3.38, 4.78, 18.74], [-1.69, 3.59, 18.74], [-1.69, 2.39, 20.43], [0.0, 5.98, 20.43], [0.0, 4.78, 22.12], [-1.69, 3.59, 22.12], [-1.69, 2.39, 23.81], [0.0, 5.98, 23.81], [0.0, 4.78, 25.49], [-1.69, 3.58, 25.48], [-1.67, 2.32, 27.14], [-0.02, 6.01, 27.16], [-0.1, 5.02, 28.94], [-1.67, 3.66, 28.66], [-0.91, 5.75, 50.48], [-3.43, 5.76, 50.47], [-2.61, 3.34, 50.89], [-4.21, 4.67, 48.81], [-0.05, 6.96, 48.74], [-2.52, 7.05, 48.61], [-0.84, 5.84, 46.66], [-3.4, 5.81, 46.65], [-2.53, 3.45, 46.76], [-4.2, 4.68, 44.73], [0.0, 7.03, 44.73], [-2.5, 7.07, 44.73], [-0.82, 5.87, 42.74], [-3.38, 5.83, 42.74], [-2.5, 3.49, 42.74], [-4.2, 4.68, 40.75], [0.0, 7.03, 40.75], [-2.5, 7.07, 40.75], [-0.82, 5.87, 38.77], [-3.38, 5.83, 38.76], [-2.5, 3.49, 38.76], [-4.2, 4.68, 36.78], [0.0, 7.03, 36.78], [-2.5, 7.07, 36.78], [-0.77, 5.86, 34.77], [-3.4, 5.84, 34.8], [-2.5, 3.51, 34.8], [-4.26, 4.78, 32.79], [0.03, 7.01, 32.84], [-2.47, 7.12, 32.92], [-0.99, 6.12, 30.74], [-3.31, 5.96, 30.85], [-2.39, 3.62, 31.16], [-4.29, 8.14, 50.48], [-0.05, 3.37, 50.47], [-5.99, 5.73, 50.89], [-0.82, 2.28, 48.81], [-3.43, 9.35, 48.74], [0.86, 4.66, 48.61], [-4.22, 8.23, 46.66], [-0.02, 3.42, 46.65], [-5.91, 5.84, 46.76], [-0.82, 2.29, 44.73], [-3.38, 9.42, 44.73], [0.88, 4.68, 44.73], [-4.2, 8.26, 42.74], [0.0, 3.44, 42.74], [-5.88, 5.88, 42.74], [-0.82, 2.29, 40.75], [-3.38, 9.42, 40.75], [0.88, 4.68, 40.75], [-4.2, 8.26, 38.77], [0.0, 3.44, 38.76], [-5.88, 5.88, 38.76], [-0.82, 2.29, 36.78], [-3.38, 9.42, 36.78], [0.88, 4.68, 36.78], [-4.21, 8.3, 34.78], [0.04, 3.47, 34.73], [-5.88, 5.9, 34.83], [-0.77, 2.25, 32.86], [-3.32, 9.49, 32.8], [0.91, 4.66, 32.63], [-3.87, 8.16, 30.77], [0.04, 3.65, 30.53], [0.83, 1.24, 30.76]], "largest_force_eV_per_A": 0.073}, "notes_on_the_results": {"warnings": ["The slab of VFeSb carries a field, by which its levels are put 0.31 eV lower at the interface than in its middle. The values are less sure for that.", "Alone, the slab of VFeSb has states deep in its gap, as a face that isn't fully reconstructed does. Its bare levels, the dipole and the work may therefore be far from a real surface's, and so may the line-up where the crystals hardly bond.", "The joined cell has next to no gap in r²SCAN, so the offsets depend on how the states there are filled."]}, "run_times": ["structure search with the learned potential PET-MAD and D3 (150 atoms): 287 s on 16 vCPUs (AMD EPYC).", "r²SCAN+rVV10 potentials and edges of a bulk crystal in our DFT code, 2 runs (2 to 3 atoms): 4 to 7 s each on 16 vCPUs (AMD EPYC, Intel Xeon).", "HSE06 band edges of a bulk crystal in our DFT code, 2 runs (2 to 3 atoms): 8 to 13 s each on 16 vCPUs (AMD EPYC, Intel Xeon).", "r²SCAN+rVV10 relaxation of a slab in our DFT code, 3 runs (66 to 150 atoms): 73 to 1,069 s each on 16 vCPUs (Intel Xeon).", "r²SCAN+rVV10 single point of a slab in our DFT code, 3 runs (66 to 150 atoms): 88 to 825 s each on 16 vCPUs (Intel Xeon)."]}